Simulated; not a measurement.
{"material": "Cmcm CaAg(111) on Fm-3m PbS(100)", "family": "metals on semiconductors and insulators", "design": {"substrate": "PbS", "film": "CaAg", "fit": 1}, "method": "One abrupt interface between two stoichiometric slabs in vacuum, at 0 K, with the film strained to the substrate. Indices are on the axes of each space group's standard setting. Each crystal was relaxed beforehand in r²SCAN+rVV10 in VASP. The learned potential PET-MAD ranked its faces and endings, and with D3 chose the arrangement, and but for magnetic metals and some other magnets set the film's thinning and inner displacements and each slab's far face, which DFT holds as they are. r²SCAN+rVV10 in our DFT code (PAW, 480 eV, dipole correction) relaxed up to 6 Å on each side of the interface, and the same atoms of each slab alone, for up to three pairs of endings. The values are those of the pair with the highest work of separation less the cost of its two cuts, which is the potential's less what the bare slabs gain in DFT. Band edges are those of the unstrained bulk crystals in HSE06, plus any spin–orbit shift, lined up by the atoms' potentials in each slab's middle, and followed to the interface along any field there. The spin–orbit shifts of PbS are HSE06's own, on that build. They're how far the whole zone's edges move, against the mean potential, when the coupling is turned on.", "check_against_measurements": {"summary": "The barriers were compared with published measurements on 249 pairs, whatever face was measured and with a pair's two barriers related by its measured gap, and were 0.45 eV off for electrons and 0.53 for holes (root mean square), with the largest misses on wide gaps. Their differences between two substrates under one metal beat predicting none, though for electrons only narrowly without the gaps of over 5 eV, but those between two metals on one substrate didn't: they were 0.44 eV off against 0.38, though 70% of those measured at 0.2 eV or more had the right sign. The works were compared with those of 62 pairs, mostly from liquid drops on ceramics or glass and then raised by 28% (the median by which the solid metals' calculated surface energies exceed their liquids' measured surface tensions), and were 0.76 J/m² too high on average, most of all on nitrides, SiC and diamond, and their differences were worse than predicting none (1.04 against 0.54 J/m²). The dipole is unchecked. Where two metals' barriers were calculated to differ by 0.65 eV or more, the measured difference was typically a third of that, so a ranking of metals is the calculation's, and may not hold in real contacts. The 25 electron barriers that were calculated at 0.6 eV or less, with 1.5 eV or more for holes, were 0.5 eV too low on average. About a fifth of the library was added after this comparison: most of its magnets, ordered alloys and semimetals, every crystal of over 24 atoms, and those with Pr, Nd or a noble gas. Eleven electron barriers with those metals, seven of them Cr's, were then 0.77 eV off, or 0.43 without Cr on BN, which was 2.2 eV too low. Three more were stopped unfinished.", "properties": {"electron barrier": {"bar": "missed, with an error in a change of substrate of 0.63 eV, against a bar of 0.40 and 1.31 for predicting no change", "least_change_taken_as_resolved": "0.65 eV"}, "hole barrier": {"bar": "missed, with an error in a change of substrate of 0.80 eV, against a bar of 0.40 and 1.71 for predicting no change", "least_change_taken_as_resolved": "0.8 eV"}}, "failed": {"a barrier's change between two metals on one substrate": "an error of 0.44 eV, against a bar of 0.40 and 0.38 for predicting no change", "work of separation": "an error in a change of 1.04 J/m², against a bar of 0.45 and 0.54 for predicting no change"}}, "known_limit": "Against measurements of liquid metals on crystals with a gap, this method's works of separation did worse than predicting no change. They are those of ideal, clean faces, and can be many times the measured ones, above all on diamond, SiC and nitrides. Our DFT code often warns that a k-mesh, which is shifted off Γ, lacks the crystal's symmetry. For 107 bulk crystals with that warning, the HSE06 gaps were within 0.1 eV of VASP's. Its effect on the slabs is untested.", "warnings": ["Nothing tests how far the two crystals would react in time, or whether this interface could be grown. Other faces, endings or oxygen contents can give very different values."], "caution": "Some of these results are doubtful; see the notes after them.", "substrate": {"formula": "PbS", "space_group": "Fm-3m", "lattice_lengths_A": [5.944, 5.944, 5.944], "face": "(100)", "cells_in_the_ending": 1, "outer_planes_before_relaxing": "PbS, PbS at 3.0 Å", "on_the_relaxed_bare_face": "each element's outermost atom lies at a depth of 0.0 Å for Pb and 0.0 Å for S", "hse06_gap_eV": 0.3, "r2scan_rvv10_gap_without_spin_orbit_coupling_eV": 0.59, "spin_orbit_coupling_included": true, "bare_ionisation_energy_eV": 4.4, "bare_electron_affinity_eV": 4.1}, "film": {"formula": "CaAg", "space_group": "Cmcm", "lattice_lengths_A": [3.979, 11.276, 4.695], "face": "(111)", "cells_in_the_ending": 1, "outer_planes_before_relaxing": "CaAg, CaAg at 0.9 Å, CaAg at 3.0 Å", "on_the_relaxed_bare_face": "each element's outermost atom lies at a depth of 0.0 Å for Ag and 0.0 Å for Ca", "note": "The lattice lengths are the unstrained crystal's, and the bare levels the strained film's.", "bare_work_function_eV": 3.17}, "fit": "3 cells of CaAg(111) on 6 of PbS(100), with [3-1-2] along [01-3], in 106.0 Å² and 144 atoms; the film is strained by +1.8% and −3.5% in the plane and +1.1% along its normal", "values": {"electron_barrier_eV": null, "hole_barrier_eV": null, "work_of_separation_J_per_m2": 1.15, "shortest_distance_across_A": 2.6, "interface_dipole_eV": null}, "standard_errors": {"electron_barrier_eV": null, "hole_barrier_eV": null, "interface_dipole_eV": null}, "definitions": {"electron_barrier_eV": "The substrate's conduction edge less the Fermi level.", "hole_barrier_eV": "The Fermi level less the substrate's valence edge.", "work_of_separation_J_per_m2": "The energy to part the interface into two relaxed slabs, with the film still strained.", "shortest_distance_across_A": "The shortest distance between an atom of the substrate and one of the film.", "interface_dipole_eV": "How far joining raises the film's levels against the substrate's, from where a common vacuum level puts them.", "standard_errors": "Rough allowances for tied endings, a field in a slab, charge in r²SCAN's bands or a semimetal's gap on the k-mesh. They aren't statistical, and leave out the method's own error."}, "search": ["the learned potential PET-MAD, with D3's dispersion, relaxed 32 placings, and has a work of separation of 1.12 J/m² for this one", "PbS ends, before relaxing and in one cell of its face, in PbS, PbS at 3.0 Å", "CaAg ends, before relaxing and in one cell of its face, in CaAg, CaAg at 0.9 Å, CaAg at 3.0 Å"], "other_endings": [], "bonding": "shortest distance across 2.60 Å (Ag–S, the film's atom first); contacts within 1.17 times their covalent radii and 0.7 Å of both atoms' shortest: Ag–S 2.8 per nm² at 2.60–2.78 Å, Ca–S 11.3 per nm² at 2.65–2.99 Å, Ag–Pb 3.8 per nm² at 3.00–3.28 Å, Ca–Pb 2.8 per nm² at 3.31–3.43 Å", "structure": {"cell_A": [[4.203, 8.407, 0.0], [-8.407, 8.407, 0.0], [0.0, 0.0, 46.08]], "symbols": "Pb S Pb S Pb S Pb S Pb S Pb S Pb S Pb S Pb S Pb S Pb S Pb S Pb S Pb S Pb S Pb S Pb S Pb S Pb S Pb S Pb S Pb S Pb S Pb S Pb S Pb S Pb S Pb S Pb S Pb S Pb S Pb S Pb S Pb S Pb S Pb S Pb S Pb S Pb S Pb S Pb S Pb S Pb S Pb S Pb S Pb S Pb S Pb S Ag Ca Ca Ag Ag Ca Ca Ag Ag Ca Ca Ag Ag Ca Ca Ag Ag Ca Ca Ag Ag Ca Ca Ag Ag Ca Ca Ag Ag Ca Ca Ag Ag Ca Ca Ag Ag Ca Ca Ag Ag Ca Ca Ag Ag Ca Ca Ag", "substrate_atoms": 96, "positions_from_the_learned_potential_A": [[-2.1, 6.31, 6.57], [-4.2, 4.21, 6.62], [-4.2, 4.2, 9.4], [-2.1, 6.3, 9.35], [-2.1, 6.3, 12.5], [-4.2, 4.2, 12.5], [-4.2, 4.2, 15.48], [-2.1, 6.3, 15.48], [-2.1, 6.3, 18.45], [-4.2, 4.2, 18.45], [-4.2, 4.2, 21.42], [-2.1, 6.3, 21.42], [-2.25, 6.25, 24.3], [-0.05, 12.65, 24.29], [-0.53, 10.1, 28.19], [-2.73, 5.97, 28.39], [-2.1, 10.51, 6.57], [-4.2, 8.41, 6.62], [-4.2, 8.4, 9.4], [-2.1, 10.51, 9.35], [-2.1, 10.51, 12.5], [-4.2, 8.41, 12.5], [-4.2, 8.41, 15.48], [-2.1, 10.51, 15.48], [-2.1, 10.51, 18.45], [-4.2, 8.41, 18.45], [-4.2, 8.41, 21.42], [-2.1, 10.51, 21.42], [-2.04, 10.39, 24.28], [-4.12, 8.41, 24.31], [-5.04, 7.41, 28.0], [-3.4, 9.73, 28.69], [-6.3, 6.31, 6.57], [-4.2, 12.62, 6.62], [-4.2, 12.61, 9.4], [-6.3, 6.3, 9.35], [-6.3, 6.3, 12.5], [-4.2, 12.61, 12.5], [-4.2, 12.61, 15.48], [-6.3, 6.3, 15.48], [-2.1, 14.71, 18.45], [-4.2, 12.61, 18.45], [-4.2, 12.61, 21.42], [-6.3, 6.3, 21.42], [-6.2, 6.25, 24.3], [-4.25, 12.83, 24.22], [-4.0, 11.8, 26.93], [-2.06, 13.27, 28.05], [-6.3, 10.51, 6.57], [-8.4, 8.41, 6.62], [-8.4, 8.4, 9.4], [-6.3, 10.51, 9.35], [-6.3, 10.51, 12.5], [0.0, 0.0, 12.5], [-0.0, 0.0, 15.48], [-6.3, 10.51, 15.48], [-6.3, 10.51, 18.45], [-0.0, 0.0, 18.45], [-0.0, 0.0, 21.42], [-6.3, 10.51, 21.42], [-6.41, 10.46, 24.38], [-0.04, 0.07, 24.32], [-4.03, 16.37, 27.16], [-6.86, 10.22, 27.33], [2.11, 6.31, 6.57], [0.01, 4.21, 6.62], [0.0, 4.2, 9.4], [2.11, 6.3, 9.35], [2.1, 6.3, 12.5], [-0.0, 4.2, 12.5], [-0.0, 4.2, 15.48], [2.1, 6.3, 15.48], [2.1, 6.3, 18.45], [-0.0, 4.2, 18.45], [-0.0, 4.2, 21.42], [2.1, 6.3, 21.42], [2.0, 6.23, 24.26], [0.04, 4.18, 24.3], [0.15, 4.44, 27.7], [-5.7, 13.22, 28.68], [-2.1, 2.1, 6.57], [0.01, 8.41, 6.62], [0.0, 8.4, 9.4], [-2.1, 2.1, 9.35], [-2.1, 2.1, 12.5], [-0.0, 8.41, 12.5], [-0.0, 8.41, 15.48], [-2.1, 2.1, 15.48], [2.1, 10.51, 18.45], [-0.0, 8.41, 18.45], [-0.0, 8.41, 21.42], [2.1, 10.51, 21.42], [2.08, 10.49, 24.41], [0.01, 8.54, 24.23], [-0.77, 7.34, 26.98], [2.14, 9.29, 27.63], [-6.87, 10.41, 39.51], [3.25, 8.38, 39.41], [1.53, 4.99, 38.76], [-0.94, 2.97, 38.6], [-4.79, 12.3, 36.7], [-7.27, 10.28, 36.5], [-4.79, 15.27, 35.85], [1.14, 4.85, 35.63], [0.12, 3.22, 33.48], [-5.04, 12.25, 33.56], [-7.02, 8.97, 33.12], [-4.01, 9.44, 32.7], [1.52, 4.48, 31.23], [-1.22, 2.22, 29.87], [-5.74, 10.43, 29.83], [-8.05, 8.21, 30.48], [0.14, 7.61, 39.51], [-2.35, 5.58, 39.41], [0.13, 10.59, 38.76], [-2.34, 8.57, 38.6], [2.21, 9.5, 36.7], [-0.27, 7.48, 36.5], [-1.98, 4.06, 35.85], [-0.26, 10.45, 35.63], [-1.35, 8.82, 33.51], [1.9, 9.47, 33.55], [0.07, 6.23, 33.06], [3.13, 6.77, 32.5], [0.07, 9.88, 31.12], [-2.34, 7.89, 30.36], [1.58, 7.28, 29.55], [-1.0, 5.21, 30.37], [-1.26, 13.21, 39.51], [-3.76, 11.18, 39.41], [-5.47, 7.79, 38.76], [-3.74, 14.17, 38.6], [-3.39, 6.7, 36.7], [-1.67, 13.08, 36.5], [-3.39, 9.67, 35.85], [-5.87, 7.65, 35.63], [-2.69, 14.41, 33.49], [-3.71, 6.59, 33.62], [-1.19, 11.82, 33.19], [-2.41, 3.96, 32.46], [-5.43, 7.32, 31.1], [-3.58, 13.71, 30.28], [-4.31, 4.49, 29.93], [-2.6, 10.94, 30.87]], "relaxed_positions_A": [[-2.1, 6.31, 6.57], [-4.2, 4.21, 6.62], [-4.2, 4.2, 9.4], [-2.1, 6.3, 9.35], [-2.1, 6.3, 12.5], [-4.2, 4.2, 12.5], [-4.2, 4.2, 15.48], [-2.1, 6.3, 15.48], [-2.1, 6.3, 18.45], [-4.2, 4.2, 18.45], [-4.2, 4.2, 21.42], [-2.1, 6.3, 21.42], [-2.23, 6.23, 24.32], [-0.04, 12.62, 24.32], [-0.58, 10.2, 28.12], [-2.77, 5.94, 28.37], [-2.1, 10.51, 6.57], [-4.2, 8.41, 6.62], [-4.2, 8.4, 9.4], [-2.1, 10.51, 9.35], [-2.1, 10.51, 12.5], [-4.2, 8.41, 12.5], [-4.2, 8.41, 15.48], [-2.1, 10.51, 15.48], [-2.1, 10.51, 18.45], [-4.2, 8.41, 18.45], [-4.2, 8.41, 21.42], [-2.1, 10.51, 21.42], [-2.01, 10.37, 24.3], [-4.15, 8.41, 24.32], [-5.04, 7.4, 27.86], [-3.39, 9.71, 28.66], [-6.3, 6.31, 6.57], [-4.2, 12.62, 6.62], [-4.2, 12.61, 9.4], [-6.3, 6.3, 9.35], [-6.3, 6.3, 12.5], [-4.2, 12.61, 12.5], [-4.2, 12.61, 15.48], [-6.3, 6.3, 15.48], [-2.1, 14.71, 18.45], [-4.2, 12.61, 18.45], [-4.2, 12.61, 21.42], [-6.3, 6.3, 21.42], [-6.2, 6.24, 24.31], [-4.23, 12.81, 24.21], [-4.04, 11.8, 26.91], [-2.09, 13.27, 28.06], [-6.3, 10.51, 6.57], [-8.4, 8.41, 6.62], [-8.4, 8.4, 9.4], [-6.3, 10.51, 9.35], [-6.3, 10.51, 12.5], [0.0, 0.0, 12.5], [0.0, 0.0, 15.48], [-6.3, 10.51, 15.48], [-6.3, 10.51, 18.45], [0.0, 0.0, 18.45], [0.0, 0.0, 21.42], [-6.3, 10.51, 21.42], [-6.39, 10.44, 24.37], [-0.02, 0.06, 24.3], [-4.04, 16.38, 27.18], [-6.87, 10.22, 27.32], [2.11, 6.31, 6.57], [0.01, 4.21, 6.62], [0.0, 4.2, 9.4], [2.11, 6.3, 9.35], [2.1, 6.3, 12.5], [0.0, 4.2, 12.5], [0.0, 4.2, 15.48], [2.1, 6.3, 15.48], [2.1, 6.3, 18.45], [0.0, 4.2, 18.45], [0.0, 4.2, 21.42], [2.1, 6.3, 21.42], [2.02, 6.24, 24.28], [0.04, 4.2, 24.33], [0.07, 4.44, 27.64], [-5.74, 13.18, 28.67], [-2.1, 2.1, 6.57], [0.01, 8.41, 6.62], [0.0, 8.4, 9.4], [-2.1, 2.1, 9.35], [-2.1, 2.1, 12.5], [0.0, 8.41, 12.5], [0.0, 8.41, 15.48], [-2.1, 2.1, 15.48], [2.1, 10.51, 18.45], [0.0, 8.41, 18.45], [0.0, 8.41, 21.42], [2.1, 10.51, 21.42], [2.08, 10.46, 24.44], [0.04, 8.5, 24.21], [-0.82, 7.38, 27.01], [2.11, 9.3, 27.58], [-6.91, 10.35, 39.55], [3.2, 8.32, 39.46], [1.48, 4.93, 38.8], [-0.99, 2.91, 38.64], [-4.84, 12.24, 36.75], [-7.32, 10.22, 36.54], [-4.83, 15.21, 35.89], [1.09, 4.79, 35.67], [0.14, 3.2, 33.5], [-5.06, 12.24, 33.55], [-7.0, 8.94, 33.13], [-3.98, 9.45, 32.67], [1.51, 4.46, 31.19], [-1.25, 2.21, 29.84], [-5.74, 10.41, 29.8], [-8.04, 8.21, 30.44], [0.09, 7.55, 39.55], [-2.4, 5.52, 39.46], [0.08, 10.53, 38.8], [-2.39, 8.51, 38.64], [2.16, 9.44, 36.75], [-0.31, 7.42, 36.54], [-2.03, 4.0, 35.89], [-0.31, 10.39, 35.67], [-1.35, 8.79, 33.51], [1.88, 9.46, 33.55], [0.09, 6.2, 33.04], [3.14, 6.79, 32.48], [0.06, 9.86, 31.09], [-2.34, 7.88, 30.33], [1.56, 7.27, 29.48], [-1.0, 5.21, 30.34], [-1.31, 13.15, 39.55], [-3.8, 11.12, 39.46], [-5.52, 7.73, 38.8], [-3.79, 14.11, 38.64], [-3.44, 6.64, 36.75], [-1.72, 13.02, 36.54], [-3.43, 9.61, 35.89], [-5.92, 7.59, 35.67], [-2.7, 14.38, 33.49], [-3.75, 6.58, 33.63], [-1.2, 11.77, 33.19], [-2.4, 3.95, 32.44], [-5.44, 7.34, 31.09], [-3.61, 13.71, 30.26], [-4.35, 4.51, 29.95], [-2.6, 10.95, 30.81]], "largest_force_eV_per_A": 0.025}, "notes_on_the_results": {"warnings": ["Spin–orbit coupling may close or invert PbS's gap, so its edges may be out by a few tenths of an eV.", "The joined cell has rearranged, moving an atom of Pb in PbS by 2.6 Å and an atom of Ag in CaAg by 1.3 Å, and another search could end elsewhere.", "The crystals have begun to react or mix, and the values include that. These atoms have lost at least half of their shortest bonds to their own crystal, and are bonded to the other: 1 S of PbS (from Pb to Ca).", "The comparison with measurements had no search of the whole zone, and took every spin–orbit shift from r²SCAN, so it doesn't test how the edges of PbS are found here."], "why_null": "Values of electron_barrier_eV, hole_barrier_eV and interface_dipole_eV that aren't known to be sound are left out."}, "run_times": ["structure search with the learned potential PET-MAD and D3 (144 atoms): 311 s on 16 vCPUs (AMD EPYC).", "r²SCAN+rVV10 potentials and edges of a bulk crystal in our DFT code (2 atoms): 5 s on 16 vCPUs (AMD EPYC).", "HSE06 band edges of a bulk crystal in our DFT code (2 atoms): 8 s on 16 vCPUs (AMD EPYC).", "r²SCAN+rVV10 relaxation of a slab in our DFT code, 3 runs (48 to 144 atoms): 29 to 293 s each on 16 vCPUs (AMD EPYC).", "r²SCAN+rVV10 single point of a slab in our DFT code (144 atoms): 209 s on 60 vCPUs (Intel Xeon).", "r²SCAN+rVV10 single point of a slab in our DFT code, 2 runs (48 to 96 atoms): 60 to 69 s each on 16 vCPUs (AMD EPYC).", "HSE06 band edges of PbS, at listed points and over the zone, in our DFT code (2 atoms): 9 s on 16 vCPUs (AMD EPYC).", "HSE06 band edges of PbS over the zone, without and with spin–orbit coupling, each started from r²SCAN, in our DFT code (2 atoms): 54 s on 16 vCPUs (Intel Xeon)."]}